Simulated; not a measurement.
{"material": "Cmc2₁ Si₂N₂O(110) on P-6m2 InSe(0001)", "family": "junctions of semiconductors and insulators", "design": {"substrate": "InSe P-6m2", "film": "Si2N2O", "fit": 1}, "method": "One abrupt interface between two stoichiometric slabs in vacuum, at 0 K, with the film strained to the substrate. Indices are on the axes of each space group's standard setting. Each crystal was relaxed beforehand in r²SCAN+rVV10 in VASP. The learned potential PET-MAD ranked its faces and endings, and with D3 chose the arrangement, and but for magnetic metals and some other magnets set the film's thinning and inner displacements and each slab's far face, which DFT holds as they are. r²SCAN+rVV10 in our DFT code (PAW, 480 eV, dipole correction) relaxed up to 6 Å on each side of the interface, and the same atoms of each slab alone, for up to three pairs of endings. The values are those of the pair with the highest work of separation less the cost of its two cuts, which is the potential's less what the bare slabs gain in DFT. Band edges are those of the unstrained bulk crystals in HSE06, plus any spin–orbit shift from r²SCAN in VASP, lined up by the atoms' potentials in each slab's middle, and followed to the interface along any field there.", "check_against_measurements": {"summary": "The valence offsets were compared with published measurements on 103 pairs, whatever face was measured, and the conduction offsets on 40, many of them derived from measured gaps. They were 0.91 and 0.93 eV off (root mean square). Half of the valence offsets were within 0.38 eV, but 19 missed by over 1 eV, and the worst by 3.9 eV. Sorted afterwards, those with a face that is said to be made neutral by a partly filled plane, or with a warning of a field, did no better than predicting no change, and those with a gap of over 6 eV were about 1.2 eV off. The work and the dipole are unchecked. About a fifth of the library was added after this comparison: most of its magnets, ordered alloys and semimetals, every crystal of over 24 atoms, and those with Pr, Nd or a noble gas.", "properties": {"valence offset": {"bar": "missed, with a mean error in a change of 0.92 eV, against a bar of 0.35 and 1.76 for predicting no change", "least_change_taken_as_resolved": "0.95 eV"}, "conduction offset": {"bar": "missed, with a mean error in a change of 0.70 eV, against a bar of 0.35 and 1.42 for predicting no change", "least_change_taken_as_resolved": "0.95 eV"}}}, "warnings": ["Nothing tests how far the two crystals would react in time, or whether this interface could be grown. Other faces, endings or oxygen contents can give very different values."], "substrate": {"formula": "InSe", "space_group": "P-6m2", "lattice_lengths_A": [4.026, 4.026, 16.891], "face": "(0001)", "cells_in_the_ending": 1, "outer_planes_before_relaxing": "Se, In at 1.3 Å", "on_the_relaxed_bare_face": "each element's outermost atom lies at a depth of 0.0 Å for Se and 1.3 Å for In", "hse06_gap_eV": 1.1, "r2scan_rvv10_gap_without_spin_orbit_coupling_eV": 0.79, "spin_orbit_coupling_included": true, "bare_ionisation_energy_eV": 5.66, "bare_electron_affinity_eV": 4.56}, "film": {"formula": "Si2N2O", "space_group": "Cmc2_1", "lattice_lengths_A": [8.874, 5.489, 4.849], "face": "(110)", "cells_in_the_ending": 1, "outer_planes_before_relaxing": "SiN, O at 0.6 Å, N at 1.2 Å, Si₂ at 1.6 Å", "on_the_relaxed_bare_face": "each element's outermost atom lies at a depth of 0.0 Å for N, 0.4 Å for Si and 0.5 Å for O", "note": "The lattice lengths are the unstrained crystal's, and the bare levels the strained film's.", "hse06_gap_eV": 6.65, "r2scan_rvv10_gap_without_spin_orbit_coupling_eV": 5.54, "spin_orbit_coupling_included": false, "bare_ionisation_energy_eV": 7.81, "bare_electron_affinity_eV": 1.16}, "fit": "4 cells of Si₂N₂O(110) on 7 of InSe(0001), with [1-14] along [5-4-10], in 98.3 Å² and 272 atoms; the film is strained by +2.1% and −4.9% in the plane and +0.1% along its normal", "values": {"valence_offset_eV": -0.85, "conduction_offset_eV": 4.69, "work_of_separation_J_per_m2": 0.43, "shortest_distance_across_A": 2.51, "interface_dipole_eV": 1.3, "alignment": "straddling (type I), with the lower conduction edge in InSe and the higher valence edge in InSe"}, "standard_errors": {}, "definitions": {"valence_offset_eV": "The film's valence edge less the substrate's.", "conduction_offset_eV": "The film's conduction edge less the substrate's.", "work_of_separation_J_per_m2": "The energy to part the interface into two relaxed slabs, with the film still strained.", "shortest_distance_across_A": "The shortest distance between an atom of the substrate and one of the film.", "interface_dipole_eV": "How far joining raises the film's levels against the substrate's, from where a common vacuum level puts them."}, "search": ["the learned potential PET-MAD, with D3's dispersion, relaxed 32 placings, and has a work of separation of 0.45 J/m² for this one", "InSe ends, before relaxing and in one cell of its face, in Se, In at 1.3 Å", "Si₂N₂O ends, before relaxing and in one cell of its face, in SiN, O at 0.6 Å, N at 1.2 Å, Si₂ at 1.6 Å"], "other_endings": [], "bonding": "shortest distance across 2.51 Å (Si–Se, the film's atom first); contacts within 1.17 times their covalent radii and 0.7 Å of both atoms' shortest: Si–Se 3.1 per nm² at 2.51–2.67 Å", "structure": {"cell_A": [[-2.013, 10.46, 0.0], [-8.052, -6.973, 0.0], [0.0, 0.0, 64.0]], "symbols": "Se In In Se Se In In Se Se In In Se Se In In Se Se In In Se Se In In Se Se In In Se Se In In Se Se In In Se Se In In Se Se In In Se Se In In Se Se In In Se Se In In Se Se In In Se Se In In Se Se In In Se Se In In Se Se In In Se Se In In Se Se In In Se Se In In Se Se In In Se Se In In Se Se In In Se Se In In Se Se In In Se Se In In Se N Si O N Si Si N O Si N N Si O N Si Si N O Si N N Si O N Si Si N O Si N N Si O N Si Si N O Si N N Si O N Si Si N O Si N N Si O N Si Si N O Si N N Si O N Si Si N O Si N N Si O N Si Si N O Si N N Si O N Si Si N O Si N N Si O N Si Si N O Si N N Si O N Si Si N O Si N N Si O N Si Si N O Si N N Si O N Si Si N O Si N N Si O N Si Si N O Si N N Si O N Si Si N O Si N N Si O N Si Si N O Si N", "substrate_atoms": 112, "positions_from_the_learned_potential_A": [[-6.03, -3.48, 6.99], [-6.03, -1.16, 8.26], [-6.04, -1.16, 11.05], [-6.04, -3.49, 12.32], [-4.03, -2.32, 15.44], [-6.04, -3.49, 16.71], [-6.04, -3.49, 19.49], [-4.03, -2.32, 20.76], [-6.04, -3.49, 23.88], [-6.04, -1.16, 25.15], [-6.04, -1.16, 27.94], [-6.04, -3.49, 29.21], [-4.03, -2.32, 32.33], [-6.03, -3.49, 33.56], [-5.87, -3.61, 36.32], [-4.04, -2.34, 37.69], [-8.05, 0.01, 6.99], [-8.05, 2.33, 8.26], [-8.05, 2.32, 11.05], [-8.05, -0.0, 12.32], [-6.04, 1.16, 15.44], [-8.05, -0.0, 16.71], [-8.05, -0.0, 19.49], [-6.04, 1.16, 20.76], [-8.05, -0.0, 23.88], [-8.05, 2.32, 25.15], [-8.05, 2.32, 27.94], [-8.05, -0.0, 29.21], [-6.04, 1.16, 32.33], [-8.05, -0.01, 33.6], [-8.11, -0.08, 36.42], [-6.03, 1.07, 37.63], [-4.02, 0.01, 6.99], [-4.02, 2.33, 8.26], [-4.03, 2.32, 11.05], [-4.03, -0.0, 12.32], [-2.01, 1.16, 15.44], [-4.03, -0.0, 16.71], [-4.03, -0.0, 19.49], [-2.01, 1.16, 20.76], [-4.03, -0.0, 23.88], [-4.03, 2.32, 25.15], [-4.03, 2.32, 27.94], [-4.03, -0.0, 29.21], [-2.01, 1.16, 32.33], [-4.04, -0.01, 33.56], [-4.01, -0.13, 36.32], [-2.07, 1.08, 37.54], [-6.03, 3.49, 6.99], [-6.03, 5.82, 8.26], [-6.04, 5.81, 11.05], [-6.04, 3.49, 12.32], [-4.03, 4.65, 15.44], [-6.04, 3.49, 16.71], [-6.04, 3.49, 19.49], [-4.03, 4.65, 20.76], [-6.04, 3.49, 23.88], [-6.04, 5.81, 25.15], [-6.04, 5.81, 27.94], [-6.04, 3.49, 29.21], [-4.03, 4.65, 32.33], [-6.03, 3.49, 33.62], [-6.04, 3.5, 36.46], [-4.07, 4.8, 37.72], [-8.05, -6.97, 6.99], [-8.05, -4.64, 8.26], [-8.05, -4.65, 11.05], [0.0, 0.0, 12.32], [-8.05, 4.65, 15.44], [0.0, 0.0, 16.71], [0.0, 0.0, 19.49], [-8.05, 4.65, 20.76], [0.0, 0.0, 23.88], [-8.05, -4.65, 25.15], [-8.05, -4.65, 27.94], [0.0, 0.0, 29.21], [-8.05, 4.65, 32.33], [-8.05, -6.97, 33.58], [-9.98, 3.52, 36.35], [-8.01, 4.63, 37.7], [-2.01, 3.49, 6.99], [-2.01, 5.82, 8.26], [-2.01, 5.81, 11.05], [-2.01, 3.49, 12.32], [-8.05, -2.32, 15.44], [-2.01, 3.49, 16.71], [-2.01, 3.49, 19.49], [-8.05, -2.32, 20.76], [-2.01, 3.49, 23.88], [-2.01, 5.81, 25.15], [-2.01, 5.81, 27.94], [-2.01, 3.49, 29.21], [-8.05, -2.32, 32.33], [-2.04, 3.5, 33.58], [-2.13, 3.4, 36.41], [-8.01, -2.57, 37.53], [-4.02, 6.98, 6.99], [-2.01, -1.16, 8.26], [-2.01, -1.16, 11.05], [-4.03, 6.97, 12.32], [-2.01, 8.14, 15.44], [-4.03, 6.97, 16.71], [-4.03, 6.97, 19.49], [-2.01, 8.14, 20.76], [-4.03, 6.97, 23.88], [-2.01, -1.16, 25.15], [-2.01, -1.16, 27.94], [-4.03, 6.97, 29.21], [-2.01, 8.14, 32.33], [-4.03, 6.98, 33.61], [-3.98, 7.1, 36.4], [-1.94, 8.2, 37.64], [-6.29, -3.97, 57.01], [-6.41, -5.5, 56.58], [-7.21, 3.92, 56.45], [-7.82, -5.92, 55.76], [-2.12, 9.86, 55.56], [-6.01, 3.92, 55.31], [-8.31, -3.29, 55.03], [-5.69, -3.83, 54.35], [-7.67, 2.05, 53.9], [-6.77, 3.49, 53.84], [-6.14, 5.71, 52.33], [-6.33, 4.03, 52.27], [-8.01, -5.46, 51.78], [-7.62, 3.78, 51.16], [-7.95, 2.15, 50.84], [-6.82, -5.56, 50.67], [-6.07, -4.08, 50.35], [-5.44, 5.85, 49.74], [-2.39, 9.99, 49.23], [-7.53, -6.01, 49.17], [-6.93, -3.78, 47.67], [-7.11, -5.46, 47.61], [-7.77, 4.22, 47.11], [-0.34, 1.26, 46.49], [-0.67, -0.37, 46.17], [-6.59, 4.12, 46.0], [-5.83, 5.6, 45.68], [-6.21, -3.65, 45.06], [-8.2, 2.24, 44.56], [-7.32, 3.69, 44.51], [-6.71, 5.92, 42.97], [-6.85, 4.22, 42.93], [-0.41, 1.75, 42.49], [-8.13, 3.97, 41.79], [-8.48, 2.34, 41.51], [-7.35, -5.36, 41.26], [-6.58, -3.88, 40.88], [-6.0, 5.92, 40.35], [-0.95, -0.12, 40.33], [-8.16, -5.81, 39.87], [-1.76, 9.11, 57.01], [-1.88, 7.57, 56.58], [-8.72, -0.44, 56.45], [-3.29, 7.16, 55.76], [-3.63, 5.5, 55.56], [-7.52, -0.44, 55.31], [-1.77, -0.68, 55.03], [-9.22, 2.27, 54.35], [-1.12, 4.66, 53.9], [-8.28, -0.87, 53.84], [-7.65, 1.35, 52.33], [-7.84, -0.33, 52.27], [-3.48, 7.62, 51.78], [-9.13, -0.58, 51.16], [-1.4, 4.76, 50.84], [-2.29, 7.51, 50.67], [-9.59, 2.02, 50.35], [-6.95, 1.49, 49.74], [-3.9, 5.63, 49.23], [-3.0, 7.06, 49.17], [-2.41, 9.29, 47.67], [-2.58, 7.61, 47.61], [-9.28, -0.13, 47.11], [-3.87, 7.36, 46.49], [-4.19, 5.73, 46.17], [-8.09, -0.24, 46.0], [-7.34, 1.24, 45.68], [-9.73, 2.45, 45.06], [-1.65, 4.86, 44.56], [-8.82, -0.68, 44.51], [-8.17, 1.54, 43.0], [-8.35, -0.15, 42.95], [-3.98, 7.79, 42.54], [-1.59, 6.57, 41.83], [-1.95, 4.94, 41.53], [-2.87, 7.63, 41.32], [-2.1, 9.15, 41.11], [-7.56, 1.62, 40.37], [-4.4, 5.85, 40.05], [-3.61, 7.26, 39.88], [-4.78, 0.39, 57.01], [-4.9, -1.15, 56.58], [-3.69, -2.18, 56.45], [-6.31, -1.56, 55.76], [-6.65, -3.21, 55.56], [-4.5, 8.28, 55.31], [-6.8, 1.07, 55.03], [-4.18, 0.53, 54.35], [-6.16, 6.41, 53.9], [-3.24, -2.61, 53.84], [-2.62, -0.39, 52.33], [-2.81, -2.07, 52.27], [-6.5, -1.1, 51.78], [-4.1, -2.32, 51.16], [-6.44, 6.51, 50.84], [-5.31, -1.2, 50.67], [-4.56, 0.28, 50.35], [-1.91, -0.25, 49.74], [-6.92, -3.09, 49.23], [-6.02, -1.65, 49.17], [-5.42, 0.58, 47.67], [-5.6, -1.11, 47.61], [-4.25, -1.88, 47.11], [-6.89, -1.36, 46.49], [-7.21, -2.99, 46.17], [-3.06, -1.98, 46.0], [-2.31, -0.5, 45.68], [-4.7, 0.71, 45.06], [-4.68, -3.86, 44.54], [-3.79, -2.43, 44.51], [-3.18, -0.21, 43.01], [-3.34, -1.9, 42.94], [-6.97, -0.91, 42.55], [-4.61, -2.14, 41.78], [-4.95, -3.76, 41.44], [-5.87, -1.02, 41.31], [-5.12, 0.49, 41.04], [-2.54, -0.2, 40.44], [-7.48, -2.7, 40.01], [-6.64, -1.33, 39.87], [-3.27, 4.75, 57.01], [-3.39, 3.21, 56.58], [-2.18, 2.18, 56.45], [-4.8, 2.8, 55.76], [-5.14, 1.15, 55.56], [-0.98, 2.18, 55.31], [-5.29, 5.42, 55.03], [-2.67, 4.89, 54.35], [-2.63, 0.31, 53.9], [-1.73, 1.75, 53.84], [-1.11, 3.97, 52.33], [-1.3, 2.29, 52.27], [-4.99, 3.26, 51.78], [-2.59, 2.04, 51.16], [-2.91, 0.4, 50.84], [-3.8, 3.15, 50.67], [-3.05, 4.64, 50.35], [-8.45, -2.87, 49.74], [-5.41, 1.27, 49.23], [-4.51, 2.71, 49.17], [-3.91, 4.94, 47.67], [-4.09, 3.25, 47.61], [-2.74, 2.48, 47.11], [-5.38, 3.0, 46.49], [-5.7, 1.37, 46.17], [-1.55, 2.38, 46.0], [-0.8, 3.86, 45.68], [-3.19, 5.07, 45.06], [-3.17, 0.49, 44.56], [-2.26, 1.92, 44.5], [-1.64, 4.15, 43.02], [-1.8, 2.47, 42.94], [-5.47, 3.45, 42.56], [-3.1, 2.21, 41.83], [-3.5, 0.6, 41.54], [-4.37, 3.3, 41.33], [-3.58, 4.8, 41.09], [-1.0, 4.2, 40.42], [-5.96, 1.58, 40.02], [-5.12, 2.96, 39.89]], "relaxed_positions_A": [[-6.03, -3.48, 6.99], [-6.03, -1.16, 8.26], [-6.04, -1.16, 11.05], [-6.04, -3.49, 12.32], [-4.03, -2.32, 15.44], [-6.04, -3.49, 16.71], [-6.04, -3.49, 19.49], [-4.03, -2.32, 20.76], [-6.04, -3.49, 23.88], [-6.04, -1.16, 25.15], [-6.04, -1.16, 27.94], [-6.04, -3.49, 29.21], [-4.03, -2.32, 32.33], [-6.03, -3.49, 33.57], [-5.89, -3.59, 36.33], [-4.05, -2.33, 37.7], [-8.05, 0.01, 6.99], [-8.05, 2.33, 8.26], [-8.05, 2.32, 11.05], [-8.05, 0.0, 12.32], [-6.04, 1.16, 15.44], [-8.05, 0.0, 16.71], [-8.05, 0.0, 19.49], [-6.04, 1.16, 20.76], [-8.05, 0.0, 23.88], [-8.05, 2.32, 25.15], [-8.05, 2.32, 27.94], [-8.05, 0.0, 29.21], [-6.04, 1.16, 32.33], [-8.05, -0.01, 33.6], [-8.11, -0.06, 36.42], [-6.04, 1.08, 37.6], [-4.02, 0.01, 6.99], [-4.02, 2.33, 8.26], [-4.03, 2.32, 11.05], [-4.03, 0.0, 12.32], [-2.01, 1.16, 15.44], [-4.03, 0.0, 16.71], [-4.03, 0.0, 19.49], [-2.01, 1.16, 20.76], [-4.03, 0.0, 23.88], [-4.03, 2.32, 25.15], [-4.03, 2.32, 27.94], [-4.03, 0.0, 29.21], [-2.01, 1.16, 32.33], [-4.04, -0.01, 33.56], [-4.02, -0.12, 36.32], [-2.08, 1.11, 37.53], [-6.03, 3.49, 6.99], [-6.03, 5.82, 8.26], [-6.04, 5.81, 11.05], [-6.04, 3.49, 12.32], [-4.03, 4.65, 15.44], [-6.04, 3.49, 16.71], [-6.04, 3.49, 19.49], [-4.03, 4.65, 20.76], [-6.04, 3.49, 23.88], [-6.04, 5.81, 25.15], [-6.04, 5.81, 27.94], [-6.04, 3.49, 29.21], [-4.03, 4.65, 32.33], [-6.03, 3.49, 33.63], [-6.04, 3.51, 36.46], [-4.06, 4.78, 37.7], [-8.05, -6.97, 6.99], [-8.05, -4.64, 8.26], [-8.05, -4.65, 11.05], [0.0, 0.0, 12.32], [-8.05, 4.65, 15.44], [0.0, 0.0, 16.71], [0.0, 0.0, 19.49], [-8.05, 4.65, 20.76], [0.0, 0.0, 23.88], [-8.05, -4.65, 25.15], [-8.05, -4.65, 27.94], [0.0, 0.0, 29.21], [-8.05, 4.65, 32.33], [-8.04, -6.97, 33.59], [-9.99, 3.54, 36.36], [-8.02, 4.64, 37.71], [-2.01, 3.49, 6.99], [-2.01, 5.82, 8.26], [-2.01, 5.81, 11.05], [-2.01, 3.49, 12.32], [-8.05, -2.32, 15.44], [-2.01, 3.49, 16.71], [-2.01, 3.49, 19.49], [-8.05, -2.32, 20.76], [-2.01, 3.49, 23.88], [-2.01, 5.81, 25.15], [-2.01, 5.81, 27.94], [-2.01, 3.49, 29.21], [-8.05, -2.32, 32.33], [-2.03, 3.5, 33.57], [-2.12, 3.43, 36.36], [-8.03, -2.54, 37.5], [-4.02, 6.98, 6.99], [-2.01, -1.16, 8.26], [-2.01, -1.16, 11.05], [-4.03, 6.97, 12.32], [-2.01, 8.14, 15.44], [-4.03, 6.97, 16.71], [-4.03, 6.97, 19.49], [-2.01, 8.14, 20.76], [-4.03, 6.97, 23.88], [-2.01, -1.16, 25.15], [-2.01, -1.16, 27.94], [-4.03, 6.97, 29.21], [-2.01, 8.14, 32.33], [-4.02, 6.98, 33.62], [-4.01, 7.09, 36.42], [-1.96, 8.2, 37.64], [-6.29, -3.96, 57.02], [-6.41, -5.5, 56.59], [-7.21, 3.93, 56.46], [-7.81, -5.91, 55.77], [-2.12, 9.87, 55.57], [-6.01, 3.93, 55.33], [-8.31, -3.29, 55.04], [-5.69, -3.82, 54.36], [-7.66, 2.06, 53.91], [-6.76, 3.5, 53.85], [-6.14, 5.72, 52.34], [-6.33, 4.04, 52.28], [-8.01, -5.45, 51.79], [-7.62, 3.79, 51.17], [-7.95, 2.16, 50.85], [-6.82, -5.55, 50.68], [-6.06, -4.07, 50.36], [-5.43, 5.85, 49.75], [-2.39, 10.0, 49.24], [-7.53, -6.0, 49.18], [-6.93, -3.77, 47.68], [-7.1, -5.46, 47.62], [-7.77, 4.23, 47.12], [-0.34, 1.27, 46.5], [-0.67, -0.37, 46.18], [-6.58, 4.13, 46.01], [-5.83, 5.61, 45.69], [-6.21, -3.64, 45.08], [-8.2, 2.25, 44.57], [-7.31, 3.7, 44.51], [-6.7, 5.92, 42.97], [-6.85, 4.22, 42.94], [-0.41, 1.75, 42.49], [-8.12, 3.98, 41.79], [-8.47, 2.34, 41.52], [-7.35, -5.36, 41.27], [-6.58, -3.88, 40.9], [-6.01, 5.94, 40.34], [-0.94, -0.11, 40.33], [-8.15, -5.8, 39.86], [-1.76, 9.12, 57.02], [-1.88, 7.58, 56.59], [-8.72, -0.43, 56.46], [-3.28, 7.16, 55.77], [-3.63, 5.51, 55.57], [-7.52, -0.43, 55.33], [-1.77, -0.67, 55.04], [-9.21, 2.28, 54.36], [-1.12, 4.67, 53.91], [-8.27, -0.86, 53.85], [-7.65, 1.36, 52.34], [-7.84, -0.32, 52.28], [-3.48, 7.62, 51.79], [-9.13, -0.57, 51.17], [-1.4, 4.77, 50.85], [-2.29, 7.52, 50.68], [-9.59, 2.03, 50.36], [-6.94, 1.5, 49.75], [-3.9, 5.64, 49.24], [-3.0, 7.07, 49.18], [-2.4, 9.3, 47.68], [-2.58, 7.62, 47.62], [-9.28, -0.13, 47.12], [-3.86, 7.37, 46.5], [-4.19, 5.74, 46.18], [-8.09, -0.23, 46.01], [-7.34, 1.25, 45.69], [-9.73, 2.46, 45.08], [-1.65, 4.87, 44.58], [-8.81, -0.67, 44.52], [-8.17, 1.55, 43.0], [-8.34, -0.14, 42.95], [-3.97, 7.8, 42.53], [-1.57, 6.58, 41.82], [-1.94, 4.95, 41.55], [-2.85, 7.65, 41.32], [-2.08, 9.16, 41.1], [-7.55, 1.63, 40.36], [-4.41, 5.89, 40.1], [-3.6, 7.28, 39.87], [-4.78, 0.4, 57.02], [-4.9, -1.14, 56.59], [-3.69, -2.18, 56.46], [-6.3, -1.55, 55.77], [-6.65, -3.2, 55.57], [-4.5, 8.29, 55.33], [-6.8, 1.07, 55.04], [-4.18, 0.54, 54.36], [-6.16, 6.42, 53.91], [-3.24, -2.6, 53.85], [-2.62, -0.38, 52.34], [-2.81, -2.06, 52.28], [-6.5, -1.09, 51.79], [-4.1, -2.31, 51.17], [-6.44, 6.51, 50.85], [-5.31, -1.2, 50.68], [-4.55, 0.29, 50.36], [-1.91, -0.25, 49.75], [-6.92, -3.08, 49.24], [-6.02, -1.65, 49.18], [-5.42, 0.58, 47.68], [-5.59, -1.1, 47.62], [-4.25, -1.87, 47.12], [-6.88, -1.35, 46.5], [-7.21, -2.98, 46.18], [-3.06, -1.97, 46.01], [-2.31, -0.49, 45.69], [-4.7, 0.72, 45.08], [-4.68, -3.86, 44.56], [-3.78, -2.42, 44.51], [-3.17, -0.2, 43.01], [-3.33, -1.89, 42.94], [-6.97, -0.9, 42.53], [-4.6, -2.13, 41.78], [-4.95, -3.76, 41.46], [-5.86, -1.01, 41.31], [-5.11, 0.49, 41.03], [-2.53, -0.18, 40.43], [-7.48, -2.69, 40.06], [-6.62, -1.33, 39.85], [-3.27, 4.76, 57.02], [-3.39, 3.22, 56.59], [-2.18, 2.18, 56.46], [-4.79, 2.81, 55.77], [-5.14, 1.15, 55.57], [-0.98, 2.18, 55.33], [-5.29, 5.43, 55.04], [-2.67, 4.89, 54.36], [-2.63, 0.31, 53.91], [-1.73, 1.75, 53.85], [-1.11, 3.98, 52.34], [-1.3, 2.3, 52.28], [-4.99, 3.27, 51.79], [-2.59, 2.04, 51.17], [-2.91, 0.41, 50.85], [-3.8, 3.16, 50.68], [-3.04, 4.65, 50.36], [-8.45, -2.86, 49.75], [-5.41, 1.28, 49.24], [-4.51, 2.71, 49.18], [-3.91, 4.94, 47.68], [-4.08, 3.26, 47.62], [-2.74, 2.49, 47.12], [-5.37, 3.01, 46.5], [-5.7, 1.38, 46.18], [-1.55, 2.38, 46.01], [-0.8, 3.87, 45.69], [-3.19, 5.08, 45.08], [-3.17, 0.5, 44.57], [-2.26, 1.93, 44.51], [-1.64, 4.16, 43.02], [-1.8, 2.47, 42.95], [-5.47, 3.46, 42.54], [-3.09, 2.22, 41.82], [-3.49, 0.6, 41.54], [-4.36, 3.31, 41.33], [-3.58, 4.81, 41.1], [-1.0, 4.22, 40.41], [-5.95, 1.6, 40.05], [-5.11, 2.98, 39.87]], "largest_force_eV_per_A": 0.065}, "run_times": ["structure search with the learned potential PET-MAD and D3 (272 atoms): 1,208 s on 16 vCPUs (AMD EPYC).", "r²SCAN+rVV10 potentials and edges of a bulk crystal in our DFT code, 2 runs (8 to 10 atoms): 7 to 12 s each on 16 vCPUs (AMD EPYC).", "HSE06 band edges of a bulk crystal in our DFT code, 2 runs (8 to 10 atoms): 7 to 10 s each on 16 vCPUs (AMD EPYC).", "r²SCAN+rVV10 relaxation of a slab in our DFT code, 3 runs (112 to 272 atoms): 72 to 1,766 s each on 16 vCPUs (AMD EPYC).", "r²SCAN+rVV10 single point of a slab in our DFT code, 3 runs (112 to 272 atoms): 51 to 351 s each on 16 vCPUs (AMD EPYC, Intel Xeon)."]}